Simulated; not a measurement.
{"formula": "Ti2V2In", "space_group": "I4/mmm", "property": "Bader charges", "method": {"name": "r²SCAN, with Bader's analysis of the density", "program": "our DFT code", "known_error": "In our tests on over 100 crystals, our DFT code's and VASP's mean charges of an element differed by 0.01 e in the median, and by about 0.3 e at most, in perchlorates, where our DFT code's match a calculation with all the electrons."}, "notes": ["A Bader charge is not an oxidation state: in a salt it's usually smaller, and in an alloy it also counts how the atoms share the space.", "Our own script averages the atoms' charges, and gives any maximum of the density on a bond between two like atoms of a non-metal or metalloid to those atoms.", "Electrons between the atoms, as in an electride, count as an atom's unless the density has a maximum there.", "The remaining notes are on the crystal's structure and ground state.", "r²SCAN can give a metal moments that are too large, or that the real one lacks, and can choose the wrong order.", "r²SCAN's large moments on V made several metals' volumes over 5% too large in our tests."], "values": {"mean_charges_e": {"Ti": 0.74, "V": -0.23, "In": -1.01}, "mean_basin_volumes_Å3": {"Ti": 13.6, "V": 15.9, "In": 25.0}}, "structure": {"cell": {"a": 3.242, "c": 15.95}, "sites": [["Ti", "4e", 0, 0, 0.3841], ["V", "4e", 0, 0, 0.208], ["In", "2a", 0, 0, 0]], "relaxed_in": "r²SCAN", "starting_structure": "a guess, made by putting other elements into another crystal's structure, and relaxing or resizing it with learned potentials"}, "ground_state": {"method": "r²SCAN", "program": "our DFT code", "energy_above_hull_meV_per_atom": 17, "magnetic_order": "antiferromagnetic"}, "run_times": {"this_property": ["Our DFT code, r²SCAN single point with Bader charges (10 atoms, 512 k-points, spin-polarised): 67 s on 4 vCPUs (AMD EPYC)."]}}